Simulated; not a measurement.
{"material": "P4₁2₁2 TeO₂(110) on R-3m Sb₂Te₃(0001)", "family": "junctions of semiconductors and insulators", "design": {"substrate": "Sb2Te3", "film": "TeO2", "fit": 1}, "method": "One abrupt interface between two stoichiometric slabs in vacuum, at 0 K, with the film strained to the substrate. Indices are on the axes of each space group's standard setting. Each crystal was relaxed beforehand in r²SCAN+rVV10 in VASP. The learned potential PET-MAD ranked its faces and endings, and with D3 chose the arrangement, and but for magnetic metals and some other magnets set the film's thinning and inner displacements and each slab's far face, which DFT holds as they are. r²SCAN+rVV10 in our DFT code (PAW, 480 eV, dipole correction) relaxed up to 6 Å on each side of the interface, and the same atoms of each slab alone, for up to three pairs of endings. The values are those of the pair with the highest work of separation less the cost of its two cuts, which is the potential's. Band edges are those of the unstrained bulk crystals in HSE06, plus any spin–orbit shift, lined up by the atoms' potentials in each slab's middle, and followed to the interface along any field there. The spin–orbit shifts of Sb₂Te₃ are HSE06's own, on that build. They're how far the whole zone's edges move, against the mean potential, when the coupling is turned on. The spin–orbit shifts of TeO₂ are from r²SCAN in VASP.", "check_against_measurements": {"summary": "The valence offsets were compared with published measurements on 103 pairs, whatever face was measured, and the conduction offsets on 40, many of them derived from measured gaps. They were 0.91 and 0.93 eV off (root mean square). Half of the valence offsets were within 0.38 eV, but 19 missed by over 1 eV, and the worst by 3.9 eV. Sorted afterwards, those with a face that is said to be made neutral by a partly filled plane, or with a warning of a field, did no better than predicting no change, and those with a gap of over 6 eV were about 1.2 eV off. The work and the dipole are unchecked. About a fifth of the library was added after this comparison: most of its magnets, ordered alloys and semimetals, every crystal of over 24 atoms, and those with Pr, Nd or a noble gas.", "properties": {"valence offset": {"bar": "missed, with a mean error in a change of 0.92 eV, against a bar of 0.35 and 1.76 for predicting no change", "least_change_taken_as_resolved": "0.95 eV"}, "conduction offset": {"bar": "missed, with a mean error in a change of 0.70 eV, against a bar of 0.35 and 1.42 for predicting no change", "least_change_taken_as_resolved": "0.95 eV"}}}, "known_limit": "Our DFT code often warns that a k-mesh, which is shifted off Γ, lacks the crystal's symmetry. For 107 bulk crystals with that warning, the HSE06 gaps were within 0.1 eV of VASP's. Its effect on the slabs is untested.", "warnings": ["Nothing tests how far the two crystals would react in time, or whether this interface could be grown. Other faces, endings or oxygen contents can give very different values."], "caution": "Some of these results are doubtful; see the notes after them.", "substrate": {"formula": "Sb2Te3", "space_group": "R-3m", "lattice_lengths_A": [4.282, 4.282, 31.137], "face": "(0001)", "cells_in_the_ending": 1, "outer_planes_before_relaxing": "Te, Sb at 1.7 Å", "on_the_relaxed_bare_face": "each element's outermost atom lies at a depth of 0.0 Å for Te and 1.7 Å for Sb", "hse06_gap_eV": null, "r2scan_rvv10_gap_without_spin_orbit_coupling_eV": 0.32, "spin_orbit_coupling_included": true, "bare_ionisation_energy_eV": null, "bare_electron_affinity_eV": null}, "film": {"formula": "TeO2", "space_group": "P4_12_12", "lattice_lengths_A": [4.776, 4.776, 7.6], "face": "(110)", "cells_in_the_ending": 1, "outer_planes_before_relaxing": "Te₂, O₂ at 0.4 Å, O₂ at 1.3 Å, O₂ at 2.0 Å (the cut goes through a plane of Te₄, and leaves it partly filled, with Te₂)", "on_the_relaxed_bare_face": "each element's outermost atom lies at a depth of 0.0 Å for O and 0.6 Å for Te", "note": "The lattice lengths are the unstrained crystal's, and the bare levels the strained film's.", "hse06_gap_eV": 4.12, "r2scan_rvv10_gap_without_spin_orbit_coupling_eV": 3.46, "spin_orbit_coupling_included": true, "bare_ionisation_energy_eV": 6.14, "bare_electron_affinity_eV": 2.02}, "fit": "2 cells of TeO₂(110) on 6 of Sb₂Te₃(0001), with [001] along [10-10], in 95.3 Å² and 234 atoms; the film is strained by −2.4% and −4.9% in the plane and −0.5% along its normal", "values": {"valence_offset_eV": null, "conduction_offset_eV": null, "work_of_separation_J_per_m2": 0.19, "shortest_distance_across_A": 3.22, "interface_dipole_eV": -0.02, "alignment": null}, "standard_errors": {}, "definitions": {"valence_offset_eV": "The film's valence edge less the substrate's.", "conduction_offset_eV": "The film's conduction edge less the substrate's.", "work_of_separation_J_per_m2": "The energy to part the interface into two relaxed slabs, with the film still strained.", "shortest_distance_across_A": "The shortest distance between an atom of the substrate and one of the film.", "interface_dipole_eV": "How far joining raises the film's levels against the substrate's, from where a common vacuum level puts them."}, "search": ["the learned potential PET-MAD, with D3's dispersion, relaxed 32 placings of 2 pairs of endings, and has a work of separation of 0.22 J/m² for this one", "Sb₂Te₃ ends, before relaxing and in one cell of its face, in Te, Sb at 1.7 Å", "TeO₂ ends, before relaxing and in one cell of its face, in Te₂, O₂ at 0.4 Å, O₂ at 1.3 Å, O₂ at 2.0 Å (the cut goes through a plane of Te₄, and leaves it partly filled, with Te₂)", "TeO₂ is chiral, and the search may have laid it in either hand"], "other_endings": null, "bonding": "shortest distance across 3.22 Å (O–Te, the film's atom first); contacts within 1.17 times their covalent radii and 0.7 Å of both atoms' shortest: none", "structure": {"cell_A": [[0.0, 7.417, 0.0], [-12.846, 0.0, 0.0], [0.0, 0.0, 67.2]], "symbols": "Te Sb Te Sb Te Te Sb Te Sb Te Te Sb Te Sb Te Te Sb Te Sb Te Te Sb Te Sb Te Te Sb Te Sb Te Te Sb Te Sb Te Te Sb Te Sb Te Te Sb Te Sb Te Te Sb Te Sb Te Te Sb Te Sb Te Te Sb Te Sb Te Te Sb Te Sb Te Te Sb Te Sb Te Te Sb Te Sb Te Te Sb Te Sb Te Te Sb Te Sb Te Te Sb Te Sb Te Te Te O O O O O O O O Te Te Te Te O O O O O O O O Te Te Te Te O O O O O O O O Te Te Te Te O O O O O O O O Te Te Te Te O O O O O O O O Te Te Te Te O O O O O O O O Te Te Te Te O O O O O O O O Te Te Te Te O O O O O O O O Te Te Te Te O O O O O O O O Te Te Te Te O O O O O O O O Te Te Te Te O O O O O O O O Te Te Te Te O O O O O O O O Te Te", "substrate_atoms": 90, "positions_from_the_learned_potential_A": [[-8.56, 0.0, 7.62], [-6.42, 1.24, 9.31], [-8.56, 2.47, 11.28], [-6.42, 3.71, 13.25], [-6.42, 1.24, 14.95], [-8.56, 2.47, 17.98], [-8.56, 0.0, 19.68], [-6.42, 1.24, 21.65], [-8.56, 2.47, 23.63], [-6.42, 3.71, 25.33], [-6.42, 1.24, 28.36], [-8.56, 2.47, 30.06], [-8.55, 7.42, 32.05], [-6.4, 1.21, 34.04], [-8.6, 2.44, 35.64], [-10.7, 3.71, 7.62], [-8.56, 4.95, 9.31], [-10.7, 6.18, 11.28], [-8.56, 7.42, 13.25], [-8.56, 4.94, 14.95], [-10.71, 6.18, 17.98], [-10.71, 3.71, 19.68], [-8.56, 4.94, 21.65], [-10.71, 6.18, 23.63], [-8.56, 7.42, 25.33], [-8.56, 4.94, 28.36], [-10.71, 6.18, 30.06], [-10.7, 3.72, 32.04], [-8.56, 4.95, 33.99], [-10.71, 6.16, 35.68], [-4.28, 0.0, 7.62], [-2.14, 1.24, 9.31], [-4.28, 2.47, 11.28], [-2.14, 3.71, 13.25], [-2.14, 1.24, 14.95], [-4.28, 2.47, 17.98], [-4.28, 0.0, 19.68], [-2.14, 1.24, 21.65], [-4.28, 2.47, 23.63], [-2.14, 3.71, 25.33], [-2.14, 1.24, 28.36], [-4.28, 2.47, 30.06], [-4.28, 7.41, 32.05], [-2.14, 1.24, 33.99], [-4.24, 2.48, 35.71], [-6.42, 3.71, 7.62], [-4.28, 4.95, 9.31], [-6.42, 6.18, 11.28], [-4.28, 7.42, 13.25], [-4.28, 4.94, 14.95], [-6.42, 6.18, 17.98], [-6.42, 3.71, 19.68], [-4.28, 4.94, 21.65], [-6.42, 6.18, 23.63], [-4.28, 7.42, 25.33], [-4.28, 4.94, 28.36], [-6.42, 6.18, 30.06], [-6.41, 3.7, 32.06], [-4.28, 4.98, 34.05], [-6.43, 6.17, 35.75], [-12.84, 0.0, 7.62], [-10.7, 1.24, 9.31], [-12.84, 2.47, 11.28], [-10.71, 3.71, 13.25], [-10.71, 1.24, 14.95], [-12.85, 2.47, 17.98], [-12.85, 0.0, 19.68], [-10.71, 1.24, 21.65], [-0.0, 2.47, 23.63], [-10.71, 3.71, 25.33], [-10.71, 1.24, 28.36], [-12.85, 2.47, 30.06], [-0.01, 0.01, 32.0], [-10.72, 1.21, 33.94], [-12.83, 2.51, 35.64], [-2.14, 3.71, 7.62], [-12.84, 4.95, 9.31], [-2.14, 6.18, 11.28], [-0.0, 7.42, 13.25], [-0.0, 4.94, 14.95], [-2.14, 6.18, 17.98], [-2.14, 3.71, 19.68], [-0.0, 4.94, 21.65], [-2.14, 6.18, 23.63], [-0.0, 7.42, 25.33], [-12.85, 4.94, 28.36], [-2.14, 6.18, 30.06], [-2.15, 3.72, 32.04], [-0.02, 4.95, 33.99], [-2.14, 6.21, 35.74], [-7.58, 5.93, 58.94], [-4.61, 4.31, 58.97], [-6.72, 4.26, 58.72], [-9.15, 5.14, 59.58], [-4.76, 5.84, 57.87], [-10.5, 3.03, 57.74], [-7.31, 1.71, 57.0], [-8.12, 6.24, 57.14], [-5.81, 7.27, 55.94], [-9.78, 0.76, 56.39], [-7.81, 0.38, 55.84], [-4.59, 5.86, 55.73], [-10.99, 2.1, 55.81], [-7.82, 3.83, 55.67], [-9.74, 3.39, 55.14], [-5.77, 4.38, 55.63], [-8.05, 5.24, 54.39], [-7.31, 2.46, 54.41], [-10.62, 1.43, 53.8], [-4.99, 6.06, 53.67], [-9.03, 7.05, 52.8], [-6.58, 0.6, 52.78], [-4.59, 0.11, 52.5], [-7.79, 5.68, 52.38], [-7.82, 1.97, 52.37], [-4.6, 3.82, 52.27], [-6.58, 3.35, 51.96], [-9.03, 4.3, 51.97], [-5.01, 5.21, 51.04], [-10.59, 2.44, 51.04], [-7.38, 1.5, 50.36], [-8.24, 6.15, 50.36], [-5.82, 7.05, 49.44], [-9.79, 0.6, 49.42], [-7.8, 0.11, 49.14], [-4.58, 5.68, 49.02], [-11.03, 1.97, 49.02], [-7.81, 3.82, 48.91], [-9.79, 3.35, 48.6], [-5.82, 4.3, 48.61], [-8.22, 5.21, 47.68], [-7.38, 2.44, 47.68], [-10.59, 1.5, 47.0], [-5.02, 6.15, 47.0], [-9.03, 7.05, 46.08], [-6.58, 0.6, 46.06], [-4.59, 0.11, 45.78], [-7.79, 5.68, 45.66], [-7.82, 1.97, 45.66], [-4.6, 3.82, 45.55], [-6.58, 3.35, 45.24], [-9.03, 4.3, 45.25], [-4.98, 5.14, 44.24], [-10.62, 2.34, 44.39], [-7.57, 1.54, 43.65], [-8.29, 6.17, 43.64], [-5.88, 7.1, 42.93], [-9.84, 0.64, 42.43], [-7.8, 0.12, 42.38], [-4.63, 5.83, 42.22], [-11.03, 2.12, 42.32], [-7.79, 4.07, 42.23], [-9.78, 3.51, 42.09], [-5.82, 4.47, 41.67], [-8.3, 5.39, 41.05], [-7.45, 2.52, 40.96], [-10.9, 2.06, 40.21], [-5.19, 6.78, 40.32], [-8.83, 0.62, 39.33], [-6.47, 1.59, 38.44], [-4.65, 0.63, 39.07], [-8.04, 2.33, 39.15], [-1.16, 5.93, 58.94], [-11.03, 4.31, 58.97], [-0.3, 4.26, 58.72], [-2.72, 5.14, 59.58], [-11.18, 5.84, 57.87], [-4.07, 3.03, 57.74], [-0.89, 1.71, 57.0], [-1.7, 6.24, 57.14], [-12.23, 7.27, 55.94], [-3.36, 0.76, 56.39], [-1.39, 0.38, 55.84], [-11.01, 5.86, 55.73], [-4.57, 2.1, 55.81], [-1.39, 3.83, 55.67], [-3.32, 3.39, 55.14], [-12.19, 4.38, 55.63], [-1.63, 5.24, 54.39], [-0.89, 2.46, 54.41], [-4.2, 1.43, 53.8], [-11.41, 6.06, 53.67], [-2.61, 7.05, 52.8], [-0.16, 0.6, 52.78], [-11.02, 0.11, 52.5], [-1.37, 5.68, 52.38], [-1.4, 1.97, 52.37], [-11.02, 3.82, 52.27], [-0.16, 3.35, 51.96], [-2.61, 4.3, 51.97], [-11.43, 5.21, 51.04], [-4.17, 2.44, 51.04], [-0.96, 1.5, 50.36], [-1.81, 6.15, 50.36], [-12.24, 7.05, 49.44], [-3.37, 0.6, 49.42], [-1.38, 0.11, 49.14], [-11.0, 5.68, 49.02], [-4.61, 1.97, 49.02], [-1.39, 3.82, 48.91], [-3.37, 3.35, 48.6], [-12.24, 4.3, 48.61], [-1.8, 5.21, 47.68], [-0.96, 2.44, 47.68], [-4.17, 1.5, 47.0], [-11.45, 6.15, 47.0], [-2.61, 7.05, 46.08], [-0.16, 0.6, 46.06], [-11.02, 0.11, 45.78], [-1.37, 5.68, 45.66], [-1.4, 1.97, 45.66], [-11.02, 3.82, 45.55], [-0.16, 3.35, 45.24], [-2.61, 4.3, 45.25], [-11.43, 5.13, 44.24], [-4.2, 2.35, 44.38], [-1.11, 1.51, 43.65], [-1.85, 6.15, 43.63], [-12.28, 7.08, 42.78], [-3.43, 0.68, 42.43], [-1.38, 0.11, 42.36], [-11.01, 5.77, 42.19], [-4.6, 2.16, 42.3], [-1.36, 4.07, 42.17], [-3.37, 3.57, 42.11], [-12.22, 4.42, 41.63], [-1.85, 5.42, 41.02], [-1.1, 2.5, 40.88], [-4.43, 2.15, 40.18], [-11.32, 6.56, 40.21], [-2.56, 0.5, 39.33], [-0.08, 1.09, 38.63], [-10.93, 0.56, 39.07], [-1.58, 2.1, 39.07]], "relaxed_positions_A": [[-8.56, 0.0, 7.62], [-6.42, 1.24, 9.31], [-8.56, 2.47, 11.28], [-6.42, 3.71, 13.25], [-6.42, 1.24, 14.95], [-8.56, 2.47, 17.98], [-8.56, 0.0, 19.68], [-6.42, 1.24, 21.65], [-8.56, 2.47, 23.63], [-6.42, 3.71, 25.33], [-6.42, 1.24, 28.36], [-8.56, 2.47, 30.06], [-8.55, 7.42, 32.06], [-6.4, 1.21, 34.05], [-8.6, 2.43, 35.65], [-10.7, 3.71, 7.62], [-8.56, 4.95, 9.31], [-10.7, 6.18, 11.28], [-8.56, 7.42, 13.25], [-8.56, 4.94, 14.95], [-10.71, 6.18, 17.98], [-10.71, 3.71, 19.68], [-8.56, 4.94, 21.65], [-10.71, 6.18, 23.63], [-8.56, 7.42, 25.33], [-8.56, 4.94, 28.36], [-10.71, 6.18, 30.06], [-10.7, 3.71, 32.04], [-8.56, 4.94, 34.01], [-10.71, 6.14, 35.69], [-4.28, 0.0, 7.62], [-2.14, 1.24, 9.31], [-4.28, 2.47, 11.28], [-2.14, 3.71, 13.25], [-2.14, 1.24, 14.95], [-4.28, 2.47, 17.98], [-4.28, 0.0, 19.68], [-2.14, 1.24, 21.65], [-4.28, 2.47, 23.63], [-2.14, 3.71, 25.33], [-2.14, 1.24, 28.36], [-4.28, 2.47, 30.06], [-4.28, 7.41, 32.05], [-2.15, 1.25, 34.04], [-4.25, 2.48, 35.74], [-6.42, 3.71, 7.62], [-4.28, 4.95, 9.31], [-6.42, 6.18, 11.28], [-4.28, 7.42, 13.25], [-4.28, 4.94, 14.95], [-6.42, 6.18, 17.98], [-6.42, 3.71, 19.68], [-4.28, 4.94, 21.65], [-6.42, 6.18, 23.63], [-4.28, 7.42, 25.33], [-4.28, 4.94, 28.36], [-6.42, 6.18, 30.06], [-6.41, 3.7, 32.05], [-4.27, 4.97, 34.07], [-6.43, 6.16, 35.76], [-12.84, 0.0, 7.62], [-10.7, 1.24, 9.31], [-12.84, 2.47, 11.28], [-10.71, 3.71, 13.25], [-10.71, 1.24, 14.95], [-12.85, 2.47, 17.98], [-12.85, 0.0, 19.68], [-10.71, 1.24, 21.65], [0.0, 2.47, 23.63], [-10.71, 3.71, 25.33], [-10.71, 1.24, 28.36], [-12.85, 2.47, 30.06], [-0.01, 0.01, 32.01], [-10.72, 1.21, 33.97], [-12.83, 2.51, 35.66], [-2.14, 3.71, 7.62], [-12.84, 4.95, 9.31], [-2.14, 6.18, 11.28], [0.0, 7.42, 13.25], [0.0, 4.94, 14.95], [-2.14, 6.18, 17.98], [-2.14, 3.71, 19.68], [0.0, 4.94, 21.65], [-2.14, 6.18, 23.63], [0.0, 7.42, 25.33], [-12.85, 4.94, 28.36], [-2.14, 6.18, 30.06], [-2.15, 3.71, 32.04], [-0.02, 4.94, 34.01], [-2.13, 6.18, 35.76], [-7.59, 5.9, 58.95], [-4.62, 4.28, 58.99], [-6.73, 4.23, 58.73], [-9.16, 5.11, 59.59], [-4.77, 5.81, 57.88], [-10.51, 3.0, 57.76], [-7.32, 1.68, 57.02], [-8.13, 6.21, 57.15], [-5.82, 7.24, 55.96], [-9.79, 0.73, 56.4], [-7.82, 0.35, 55.85], [-4.6, 5.83, 55.74], [-11.01, 2.07, 55.82], [-7.83, 3.8, 55.68], [-9.75, 3.36, 55.15], [-5.78, 4.35, 55.64], [-8.06, 5.21, 54.4], [-7.33, 2.43, 54.42], [-10.64, 1.4, 53.81], [-5.0, 6.03, 53.68], [-9.05, 7.02, 52.81], [-6.59, 0.57, 52.79], [-4.61, 0.08, 52.51], [-7.8, 5.65, 52.39], [-7.83, 1.94, 52.39], [-4.61, 3.79, 52.28], [-6.6, 3.32, 51.97], [-9.05, 4.27, 51.98], [-5.02, 5.18, 51.05], [-10.61, 2.41, 51.05], [-7.39, 1.47, 50.37], [-8.25, 6.12, 50.37], [-5.83, 7.02, 49.45], [-9.8, 0.57, 49.44], [-7.82, 0.08, 49.15], [-4.59, 5.65, 49.03], [-11.05, 1.94, 49.03], [-7.82, 3.79, 48.92], [-9.81, 3.32, 48.61], [-5.83, 4.27, 48.62], [-8.23, 5.18, 47.7], [-7.4, 2.41, 47.69], [-10.6, 1.47, 47.01], [-5.04, 6.12, 47.01], [-9.05, 7.02, 46.1], [-6.59, 0.57, 46.08], [-4.61, 0.08, 45.79], [-7.8, 5.65, 45.67], [-7.83, 1.94, 45.67], [-4.61, 3.79, 45.56], [-6.6, 3.32, 45.25], [-9.05, 4.27, 45.27], [-4.99, 5.12, 44.25], [-10.64, 2.32, 44.4], [-7.57, 1.51, 43.66], [-8.29, 6.15, 43.64], [-5.87, 7.09, 42.91], [-9.84, 0.63, 42.43], [-7.8, 0.11, 42.4], [-4.64, 5.79, 42.26], [-11.02, 2.11, 42.35], [-7.8, 4.07, 42.23], [-9.78, 3.5, 42.13], [-5.83, 4.45, 41.67], [-8.29, 5.33, 41.01], [-7.48, 2.49, 40.98], [-10.88, 2.07, 40.21], [-5.13, 6.74, 40.31], [-8.85, 0.63, 39.29], [-6.48, 1.61, 38.48], [-4.64, 0.61, 39.09], [-8.04, 2.33, 39.17], [-1.17, 5.9, 58.95], [-11.04, 4.28, 58.99], [-0.31, 4.23, 58.73], [-2.74, 5.11, 59.59], [-11.19, 5.81, 57.88], [-4.09, 3.0, 57.76], [-0.9, 1.68, 57.02], [-1.71, 6.21, 57.15], [-12.25, 7.24, 55.96], [-3.37, 0.73, 56.4], [-1.4, 0.35, 55.85], [-11.02, 5.83, 55.74], [-4.58, 2.07, 55.82], [-1.41, 3.8, 55.68], [-3.33, 3.36, 55.15], [-12.2, 4.35, 55.64], [-1.64, 5.21, 54.4], [-0.9, 2.43, 54.42], [-4.21, 1.4, 53.81], [-11.43, 6.03, 53.68], [-2.62, 7.02, 52.81], [-0.17, 0.57, 52.79], [-11.03, 0.08, 52.51], [-1.38, 5.65, 52.39], [-1.41, 1.94, 52.39], [-11.03, 3.79, 52.28], [-0.17, 3.32, 51.97], [-2.62, 4.27, 51.98], [-11.45, 5.18, 51.05], [-4.18, 2.41, 51.05], [-0.97, 1.47, 50.37], [-1.83, 6.12, 50.37], [-12.26, 7.02, 49.45], [-3.38, 0.57, 49.44], [-1.39, 0.08, 49.15], [-11.01, 5.65, 49.03], [-4.62, 1.94, 49.03], [-1.4, 3.79, 48.92], [-3.38, 3.32, 48.61], [-12.26, 4.27, 48.62], [-1.81, 5.18, 47.7], [-0.97, 2.41, 47.69], [-4.18, 1.47, 47.01], [-11.46, 6.12, 47.01], [-2.62, 7.02, 46.1], [-0.17, 0.57, 46.08], [-11.03, 0.08, 45.79], [-1.38, 5.65, 45.67], [-1.41, 1.94, 45.67], [-11.03, 3.79, 45.56], [-0.17, 3.32, 45.25], [-2.62, 4.27, 45.27], [-11.42, 5.11, 44.25], [-4.23, 2.32, 44.39], [-1.12, 1.49, 43.65], [-1.85, 6.13, 43.62], [-12.28, 7.07, 42.8], [-3.42, 0.65, 42.43], [-1.38, 0.1, 42.38], [-11.03, 5.75, 42.22], [-4.59, 2.13, 42.33], [-1.37, 4.07, 42.18], [-3.37, 3.54, 42.15], [-12.23, 4.42, 41.63], [-1.86, 5.36, 40.99], [-1.12, 2.47, 40.91], [-4.4, 2.12, 40.19], [-11.33, 6.59, 40.23], [-2.55, 0.5, 39.27], [-0.09, 1.21, 38.61], [-10.94, 0.57, 39.09], [-1.61, 2.13, 39.12]], "largest_force_eV_per_A": 0.061}, "notes_on_the_results": {"warnings": ["Over the whole zone, and with spin–orbit coupling, HSE06 leaves Sb₂Te₃ next to no gap, so it has no band edges to line up.", "TeO₂'s bare levels, and so the dipole, are those of its partly filled plane, and may be far from a real surface's. So may the line-up, where the crystals hardly bond.", "The joined cell has rearranged, moving an atom of O in TeO₂ by 1.4 Å, and another search could end elsewhere.", "Alone, the slab of TeO₂ has rearranged, moving an atom of O by 1.2 Å, much as in the joined cell. Its bare levels are that slab's, and the work is measured against it."], "why_null": "Values of hse06_gap_eV, bare_ionisation_energy_eV, bare_electron_affinity_eV, valence_offset_eV, conduction_offset_eV, alignment and other_endings that aren't known to be sound are left out."}, "run_times": ["structure search with the learned potential PET-MAD and D3 (234 atoms): 1,263 s on 16 vCPUs (AMD EPYC).", "r²SCAN+rVV10 potentials and edges of a bulk crystal in our DFT code, 2 runs (5 to 12 atoms): 5 s each on 16 vCPUs (AMD EPYC).", "HSE06 band edges of a bulk crystal in our DFT code, 2 runs (5 to 12 atoms): 10 s each on 16 vCPUs (AMD EPYC).", "r²SCAN+rVV10 relaxation of a slab in our DFT code, 5 runs (90 to 234 atoms): 142 to 1,485 s each on 16 vCPUs (AMD EPYC).", "r²SCAN+rVV10 single point of a slab in our DFT code, 5 runs (90 to 234 atoms): 111 to 607 s each on 16 vCPUs (AMD EPYC, Intel Xeon).", "HSE06 band edges of Sb₂Te₃, at listed points and over the zone, in our DFT code (5 atoms): 10 s on 16 vCPUs (AMD EPYC).", "HSE06 band edges of Sb₂Te₃ over the zone, without and with spin–orbit coupling, each started from r²SCAN, in our DFT code (5 atoms): 398 s on 16 vCPUs (Intel Xeon).", "HSE06 band edges of TeO₂, at listed points and over the zone, in our DFT code (12 atoms): 17 s on 16 vCPUs (AMD EPYC)."]}